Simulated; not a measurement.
{"formula": "PdP3O9", "space_group": "P-1", "property": "Bader charges", "method": {"name": "r²SCAN, with Bader's analysis of the density", "program": "our DFT code", "known_error": "In our tests on over 100 crystals, our DFT code's and VASP's mean charges of an element differed by 0.01 e in the median, and by about 0.3 e at most, in perchlorates, where our DFT code's match a calculation with all the electrons."}, "notes": ["Sites are numbered by element in the order of the structure's list, and are given only where an element's atoms differ by 0.05 e or more.", "A Bader charge is not an oxidation state: in a salt it's usually smaller, and in an alloy it also counts how the atoms share the space.", "Our own script averages the atoms' charges, and gives any maximum of the density on a bond between two like atoms of a non-metal or metalloid to those atoms.", "The remaining notes are on the crystal's structure and ground state.", "r²SCAN can choose the wrong magnetic order, or give one to a crystal that really has none."], "caution": "The crystal's structure or ground state is in some doubt; see the notes after the results.", "values": {"mean_charges_e": {"Pd": 1.5, "P": 3.87, "O": -1.46}, "charges_of_unlike_sites_e": {"O1": -1.37, "O2": -1.38, "O3": -1.35, "O4": -1.36, "O5": -1.45, "O6": -1.45, "O7": -1.59, "O8": -1.58, "O9": -1.59}, "mean_basin_volumes_Å3": {"Pd": 12.2, "P": 2.9, "O": 15.8}}, "structure": {"cell": {"a": 5.101, "b": 6.981, "c": 10.373, "alpha": 100.08, "beta": 92.05, "gamma": 91.64}, "sites": [["Pd", "1a", 0, 0, 0], ["Pd", "1g", 0, 0.5, 0.5], ["P", "2i", 0.2518, 0.3091, 0.2321], ["P", "2i", 0.4563, 0.0499, 0.8212], ["P", "2i", 0.4811, 0.33, 0.637], ["O", "2i", 0.1022, 0.2686, 0.1024], ["O", "2i", 0.1035, 0.2916, 0.3525], ["O", "2i", 0.1659, 0.0711, 0.842], ["O", "2i", 0.1902, 0.3652, 0.6297], ["O", "2i", 0.3566, 0.865, 0.0696], ["O", "2i", 0.365, 0.6779, 0.4821], ["O", "2i", 0.3872, 0.5176, 0.2419], ["O", "2i", 0.4895, 0.8672, 0.3092], ["O", "2i", 0.4984, 0.1746, 0.2295]], "relaxed_in": "r²SCAN", "starting_structure": "a guess, made by putting other elements into another crystal's structure, and relaxing or resizing it with learned potentials"}, "ground_state": {"method": "r²SCAN", "program": "our DFT code", "energy_above_hull_meV_per_atom": 0, "magnetic_order": "ferromagnetic", "kind_of_order_is_decided_in_this_method": false}, "notes_on_the_results": {"notes": ["The basins leave out 10% of the cell, where the density is under 0.001 electrons per bohr³.", "The remaining notes are on the crystal's structure and ground state.", "The magnetic order is undecided, since the lowest states are too close to rank with confidence.", "Without a U, the gap in r²SCAN of a compound with moments on an open d shell can be several times too narrow."]}, "run_times": {"this_property": ["Our DFT code, r²SCAN single point with Bader charges (26 atoms, 120 k-points, spin-polarised): 51 s on 16 vCPUs (AMD EPYC)."]}}